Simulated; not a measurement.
{"formula": "K2PbRh2O6", "space_group": "C2/m", "property": "Bader charges", "method": {"name": "r²SCAN, with Bader's analysis of the density", "program": "our DFT code", "known_error": "In our tests on over 100 crystals, our DFT code's and VASP's mean charges of an element differed by 0.01 e in the median, and by about 0.3 e at most, in perchlorates, where our DFT code's match a calculation with all the electrons."}, "notes": ["A Bader charge is not an oxidation state: in a salt it's usually smaller, and in an alloy it also counts how the atoms share the space.", "Our own script averages the atoms' charges, and gives any maximum of the density on a bond between two like atoms of a non-metal or metalloid to those atoms.", "The values leave out spin–orbit coupling.", "The remaining notes are on the crystal's structure and ground state.", "In our tests on compounds of Rh, Ir, Pd, Pt or Au with oxygen or a halogen, the gap in r²SCAN was typically 30 to 50% narrower than HSE06's, which may itself be too wide."], "values": {"mean_charges_e": {"K": 0.85, "Pb": 1.88, "Rh": 1.35, "O": -1.05}, "mean_basin_volumes_Å3": {"K": 18.5, "Pb": 15.4, "Rh": 12.5, "O": 13.4}}, "structure": {"cell": {"a": 5.504, "b": 9.68, "c": 6.372, "beta": 107.77}, "sites": [["K", "4g", 0, 0.1678, 0], ["Pb", "2c", 0, 0, 0.5], ["Rh", "4h", 0, 0.3337, 0.5], ["O", "4i", 0.2964, 0, 0.3275], ["O", "8j", 0.235, 0.1791, 0.67]], "relaxed_in": "r²SCAN", "starting_structure": "a guess, made by putting other elements into another crystal's structure, and relaxing or resizing it with learned potentials"}, "ground_state": {"method": "r²SCAN", "program": "our DFT code", "energy_above_hull_meV_per_atom": 0, "magnetic_order": "none"}, "notes_on_the_results": {"notes": ["The basins leave out 2% of the cell, where the density is under 0.001 electrons per bohr³."]}, "run_times": {"this_property": ["Our DFT code, r²SCAN single point with Bader charges (11 atoms, 240 k-points): 35 s on 4 vCPUs (Intel Xeon)."]}}